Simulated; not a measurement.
{"material": "amorphous Ge₃₄Te₅₆.₁Se₉.₉", "family": "chalcogenide glasses", "design": {"Ge": 34, "As": 0, "Sb": 0, "Si": 0, "Ga": 0, "chalcogens": {"Te": 85, "Se": 15}}, "nominal_atomic_percent": {"Ge": 34, "Te": 56.1, "Se": 9.9}, "method": "One small cell of this glass, which a learned potential quenched from the melt. r²SCAN-D3 in the DFT code relaxed the atoms without spin, in a cell whose volume the potential had set, and HSE06 was run on the result. A gap lies between a cell's highest filled and lowest empty levels at Γ. The gap without tail states leaves about four orbitals per hundred atoms out of each band. The formation energy is from the elements' crystals, with no correction. The quench is many orders of magnitude faster than any real melt's, and the glass has no hydrogen or pores, so a deposited film may be denser or lighter. This composition may crystallise or unmix when it is really melted. In tests r²SCAN-D3 lowered the potential's resting cells by 20 to 75 meV/atom, so the potential's structures are approximate.", "check_against_measurements": "None of these values has been checked against measurements.", "atoms_in_the_cell": {"Ge": 27, "Se": 8, "Te": 45}, "shows_crystalline_order": false, "formation_energy_ev_per_atom": 0.02, "r2scan_gap_ev": 0.639, "r2scan_gap_without_tail_states_ev": 0.993, "hse06_gap_ev": 0.961, "hse06_gap_without_tail_states_ev": 1.337, "relaxation": {"converged": true, "steps": 22, "energy_change_ev": -2.508, "largest_force_left_ev_per_angstrom": 0.028}, "structure_from_the_learned_potential": {"cubic_cell_side_angstrom": 13.909, "positions_angstrom": {"Ge": [[9.787, 2.603, 5.74], [8.833, 11.334, 5.341], [1.624, 8.654, 0.261], [1.987, 0.224, 8.466], [12.178, 3.325, 2.868], [1.929, 7.586, 10.866], [9.812, 2.781, 13.661], [5.612, 6.105, 10.191], [7.374, 13.655, 12.625], [2.196, 1.696, 2.291], [2.93, 11.512, 3.5], [4.198, 4.826, 1.961], [9.301, 10.725, 2.257], [9.05, 8.23, 10.552], [8.14, 0.843, 9.065], [12.063, 9.821, 4.2], [11.554, 4.914, 7.792], [7.572, 5.574, 13.604], [12.136, 8.593, 12.576], [12.358, 7.553, 10.263], [4.356, 7.885, 3.879], [8.494, 9.848, 0.047], [1.01, 11.373, 6.836], [11.831, 5.472, 4.164], [4.894, 10.853, 6.605], [10.634, 0.694, 11.226], [3.818, 1.173, 13.037]], "Se": [[8.365, 3.977, 1.286], [9.894, 13.16, 9.472], [4.724, 8.482, 6.157], [0.36, 8.739, 9.445], [10.503, 7.914, 8.69], [0.919, 13.656, 6.284], [13.803, 10.172, 13.224], [7.999, 12.404, 3.361]], "Te": [[9.961, 0.023, 13.767], [12.882, 7.525, 2.633], [6.92, 7.771, 0.917], [1.521, 2.903, 8.309], [2.101, 2.952, 0.007], [10.397, 1.51, 3.456], [12.484, 10.717, 7.624], [0.788, 6.371, 12.883], [9.505, 6.009, 11.909], [5.216, 4.961, 6.391], [9.443, 5.219, 5.331], [9.326, 8.929, 4.306], [0.494, 2.591, 4.016], [7.628, 1.361, 6.515], [1.505, 13.025, 1.772], [10.161, 10.338, 11.809], [6.294, 6.142, 3.358], [4.294, 1.754, 10.506], [3.052, 11.096, 8.525], [5.326, 4.896, 12.507], [12.87, 5.012, 10.171], [6.418, 11.319, 13.413], [11.711, 2.249, 7.424], [5.934, 13.498, 9.969], [2.785, 12.689, 13.186], [13.498, 5.724, 6.143], [12.309, 3.547, 0.274], [11.77, 11.447, 2.087], [6.031, 1.274, 0.482], [3.188, 6.089, 9.189], [0.138, 13.083, 10.142], [2.397, 6.235, 3.424], [3.46, 9.159, 12.181], [10.891, 7.434, 0.735], [4.532, 12.894, 4.987], [8.96, 2.756, 10.844], [6.495, 8.587, 10.157], [6.941, 4.549, 8.552], [13.127, 1.541, 11.067], [4.495, 9.891, 2.212], [3.408, 2.83, 6.234], [4.595, 2.357, 3.263], [7.359, 11.214, 7.502], [11.183, 12.476, 5.898], [1.267, 9.867, 4.715]]}}, "structure_relaxed_by_dft": {"cubic_cell_side_angstrom": 13.909, "positions_angstrom": {"Ge": [[9.878, 2.482, 5.639], [8.941, 11.249, 5.409], [1.468, 9.986, 13.766], [2.279, 0.116, 7.954], [12.185, 3.293, 3.032], [2.017, 7.84, 10.969], [10.054, 3.238, 13.377], [5.536, 6.267, 10.411], [7.305, 0.166, 12.869], [1.946, 1.741, 2.262], [3.056, 11.212, 3.324], [3.892, 4.659, 2.148], [9.475, 10.715, 2.23], [8.823, 8.318, 10.763], [8.291, 0.771, 8.833], [12.085, 9.755, 4.308], [11.199, 4.834, 7.99], [7.519, 5.657, 13.674], [12.608, 8.259, 12.682], [12.302, 7.386, 10.365], [4.346, 7.631, 3.812], [8.167, 10.116, 0.166], [0.969, 11.154, 6.637], [11.697, 5.352, 4.358], [4.993, 10.613, 6.457], [10.735, 0.786, 10.878], [3.733, 1.069, 13.015]], "Se": [[8.5, 4.016, 1.21], [9.98, 13.053, 9.312], [5.485, 8.388, 5.779], [0.32, 8.32, 9.252], [10.448, 8.158, 8.994], [0.811, 13.427, 6.029], [13.3, 10.482, 12.431], [8.233, 12.423, 3.457]], "Te": [[9.978, 0.308, 13.426], [12.597, 7.283, 2.741], [7.161, 7.859, 1.162], [1.656, 2.762, 7.947], [1.908, 2.792, 13.764], [10.492, 1.354, 3.369], [12.597, 10.578, 7.82], [0.963, 7.001, 13.245], [9.267, 5.932, 11.752], [5.287, 4.821, 6.704], [9.227, 5.004, 5.149], [9.266, 8.927, 4.229], [0.582, 2.828, 4.17], [7.664, 1.175, 6.34], [1.354, 13.016, 2.201], [9.692, 10.415, 12.026], [6.096, 5.765, 3.248], [4.431, 1.639, 10.447], [3.003, 10.595, 8.238], [5.137, 5.175, 12.739], [12.765, 4.828, 10.261], [6.325, 11.938, 0.177], [11.852, 2.268, 7.263], [6.293, 13.484, 10.225], [1.801, 12.972, 13.218], [13.108, 6.021, 6.388], [12.473, 3.681, 0.515], [11.994, 11.213, 2.04], [5.782, 1.661, 0.656], [3.13, 6.024, 9.489], [0.831, 13.1, 10.158], [2.357, 5.977, 3.992], [3.343, 9.858, 11.826], [10.866, 7.509, 0.61], [4.639, 12.592, 4.821], [9.088, 2.759, 10.275], [6.353, 8.754, 10.191], [7.122, 5.051, 8.696], [13.302, 1.449, 10.799], [4.414, 9.465, 1.883], [4.315, 2.225, 7.2], [4.301, 2.12, 3.303], [7.37, 11.157, 7.513], [11.29, 12.315, 6.0], [1.246, 9.684, 4.483]]}}, "run_times": ["a learned potential's quench at 0.5 K/ps in LAMMPS, 4 melts to a run, 4 runs (399 to 401 atoms): 4,118 to 7,429 s each on 4 vCPUs (AMD EPYC, Intel Xeon).", "a learned potential's quench of 6 small cells in LAMMPS (80 atoms): 172 s on 4 vCPUs (AMD EPYC).", "r²SCAN-D3 relaxation, 6 runs (79 to 82 atoms): 174 to 357 s each on 16 vCPUs (AMD EPYC, Intel Xeon).", "r²SCAN-D3 single point, 6 runs (79 to 82 atoms): 8 to 36 s each on 16 vCPUs (AMD EPYC, Intel Xeon).", "HSE06 single point, 6 runs (79 to 82 atoms): 26 to 83 s each on 16 vCPUs (AMD EPYC, Intel Xeon)."]}